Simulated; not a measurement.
{"series": "Wet etching by F⁻ with NH₄⁺, with 3 further water molecules: Si(OH)₃ bound to a glass's dopant through O", "what_changes": "the group that leaves", "about": "These values are gathered from the members' own records, and the series may have further members that aren't given here. A pair of members is compared in the methods that have both. The methods disagree on it if two put it in opposite orders, each by more than any stated margin, and it's otherwise too close to tell if one is within that margin. Signs are counted likewise. A percentage is null where the mean size is within the margin. Agreement between methods doesn't show that they're right.", "quantities": [{"quantity": "the free-energy barrier at 25 °C, in kJ/mol, as the largest rise from the separate reactants, their complex or an intermediate", "methods_and_checks": ["Each cluster is a free molecule, whose name gives the bond that breaks after a dash, or as atoms 1 and 2 of its SMILES, and one step's rate isn't a film's etch rate. The functionals' values are def2-TZVPD single points by PySCF 2.15.1, in SMD water unless another continuum is named, on B3LYP-D4's structures, which a learned potential proposed, and with B3LYP-D4's vibrations. Any CCSD(T) is Psi4 1.11's DLPNO, with MP2's correction to the basis limit and ωB97M-V's solvation. The separate reactants are the cluster alone, and the etchant with its waters, each at 1 mol/L but for water, which is pure. Every method's barrier is along the path whose top is the lowest found by ωB97M-V, though it may start from a minimum beside that path, and every method's highest free energy is on that same path, which needn't be the lowest by the other methods. These calculations missed their check against measurements. ωB97M-V's barriers are 13 kJ/mol (17%) off on average for molecules in water, and order 49 of 53 clearly different pairs rightly, but its differences are about as far off as the measured ones are large. Against films' etch rates it's 27 kJ/mol (30%) off for Si, Ge and their compounds, and 44 (54%) too low for metals' oxides. It orders only 24 of 35 clear pairs of films rightly, and wrongly makes nitride faster than silica in dilute HF, and Ge slower than Si in H₂O₂.", "The etchant's parts start together, and the cost of bringing them together from a dilute bath is left out."], "members": [{"member": "Si(OH)₃–OSi(OH)₃", "note": "Associative. Its zero leaves out the coming together of F⁻ and NH₄⁺ from a dilute bath, whose free energy is −6 kJ/mol by ωB97M-V at 1 mol/L, from three waters round each.", "ωB97M-V": 58.8, "PBE0-D3(BJ)": 57.4, "r²SCAN-D4": 53.1, "LC-ωPBE-D3(BJ)": 68.6, "ωB97M-V in C-PCM": 51.7}, {"member": "Si(OH)₃–OB(OH)₂", "note": "Associative. Its zero leaves out the coming together of F⁻ and NH₄⁺ from a dilute bath, whose free energy is −6 kJ/mol by ωB97M-V at 1 mol/L, from three waters round each.", "ωB97M-V": 60.4, "PBE0-D3(BJ)": 60.1, "r²SCAN-D4": 53.8, "LC-ωPBE-D3(BJ)": 70.8, "ωB97M-V in C-PCM": 53.8}, {"member": "Si(OH)₃–OB(OH)₃⁻", "note": "Associative. Its zero leaves out the coming together of F⁻ and NH₄⁺ from a dilute bath, whose free energy is −6 kJ/mol by ωB97M-V at 1 mol/L, from three waters round each.", "ωB97M-V": 56.0, "PBE0-D3(BJ)": 59.2, "r²SCAN-D4": 50.1, "LC-ωPBE-D3(BJ)": 68.1, "ωB97M-V in C-PCM": 48.9}, {"member": "Si(OH)₃–OPO(OH)₂", "note": "Associative. Its zero leaves out the coming together of F⁻ and NH₄⁺ from a dilute bath, whose free energy is −6 kJ/mol by ωB97M-V at 1 mol/L, from three waters round each.", "ωB97M-V": 32.1, "PBE0-D3(BJ)": 41.3, "r²SCAN-D4": 34.0, "LC-ωPBE-D3(BJ)": 35.9, "ωB97M-V in C-PCM": 32.8}, {"member": "Si(OH)₃–OAs(OH)₂", "note": "Associative. Its zero leaves out the coming together of F⁻ and NH₄⁺ from a dilute bath, whose free energy is −6 kJ/mol by ωB97M-V at 1 mol/L, from three waters round each.", "ωB97M-V": 58.4, "PBE0-D3(BJ)": 54.4, "r²SCAN-D4": 47.3, "LC-ωPBE-D3(BJ)": 65.0, "ωB97M-V in C-PCM": 42.6}, {"member": "Si(OH)₃–OGe(OH)₃", "note": "Associative. Its zero leaves out the coming together of F⁻ and NH₄⁺ from a dilute bath, whose free energy is −6 kJ/mol by ωB97M-V at 1 mol/L, from three waters round each.", "ωB97M-V": 53.6, "PBE0-D3(BJ)": 50.3, "r²SCAN-D4": 43.1, "LC-ωPBE-D3(BJ)": 61.5, "ωB97M-V in C-PCM": 51.4}], "agreement": {"margin": 4.0, "all methods": {"on_each_member's_sign": {"agree": 6, "disagree": 0}, "on_each_pair's_order": {"agree": 5, "disagree": 1, "too_close_to_tell": 9}}, "PBE0-D3(BJ) against ωB97M-V": {"on_each_member's_sign": {"agree": 6, "disagree": 0}, "on_each_pair's_order": {"agree": 8, "disagree": 0, "too_close_to_tell": 7}, "mean_difference": 0.567, "mean_absolute_difference_as_percent_of_the_mean_size": 6.7, "mean_absolute_difference_in_changes_between_members_as_percent_of_their_mean_size": 54.3}, "r²SCAN-D4 against ωB97M-V": {"on_each_member's_sign": {"agree": 6, "disagree": 0}, "on_each_pair's_order": {"agree": 8, "disagree": 0, "too_close_to_tell": 7}, "mean_difference": -6.32, "mean_absolute_difference_as_percent_of_the_mean_size": 13.1, "mean_absolute_difference_in_changes_between_members_as_percent_of_their_mean_size": 50.2}, "LC-ωPBE-D3(BJ) against ωB97M-V": {"on_each_member's_sign": {"agree": 6, "disagree": 0}, "on_each_pair's_order": {"agree": 7, "disagree": 0, "too_close_to_tell": 8}, "mean_difference": 8.43, "mean_absolute_difference_as_percent_of_the_mean_size": 15.8, "mean_absolute_difference_in_changes_between_members_as_percent_of_their_mean_size": 34.4}, "ωB97M-V in C-PCM against ωB97M-V": {"on_each_member's_sign": {"agree": 6, "disagree": 0}, "on_each_pair's_order": {"agree": 6, "disagree": 1, "too_close_to_tell": 8}, "mean_difference": -6.35, "mean_absolute_difference_as_percent_of_the_mean_size": 12.4, "mean_absolute_difference_in_changes_between_members_as_percent_of_their_mean_size": 61.3}}}, {"quantity": "the path's highest free energy above the separate reactants at 25 °C, in kJ/mol", "methods_and_checks": ["Each cluster is a free molecule, whose name gives the bond that breaks after a dash, or as atoms 1 and 2 of its SMILES, and one step's rate isn't a film's etch rate. The functionals' values are def2-TZVPD single points by PySCF 2.15.1, in SMD water unless another continuum is named, on B3LYP-D4's structures, which a learned potential proposed, and with B3LYP-D4's vibrations. Any CCSD(T) is Psi4 1.11's DLPNO, with MP2's correction to the basis limit and ωB97M-V's solvation. The separate reactants are the cluster alone, and the etchant with its waters, each at 1 mol/L but for water, which is pure. Every method's barrier is along the path whose top is the lowest found by ωB97M-V, though it may start from a minimum beside that path, and every method's highest free energy is on that same path, which needn't be the lowest by the other methods. These calculations missed their check against measurements. ωB97M-V's barriers are 13 kJ/mol (17%) off on average for molecules in water, and order 49 of 53 clearly different pairs rightly, but its differences are about as far off as the measured ones are large. Against films' etch rates it's 27 kJ/mol (30%) off for Si, Ge and their compounds, and 44 (54%) too low for metals' oxides. It orders only 24 of 35 clear pairs of films rightly, and wrongly makes nitride faster than silica in dilute HF, and Ge slower than Si in H₂O₂.", "The etchant's parts start together, and the cost of bringing them together from a dilute bath is left out."], "members": [{"member": "Si(OH)₃–OSi(OH)₃", "ωB97M-V": 58.8, "PBE0-D3(BJ)": 57.4, "r²SCAN-D4": 52.5, "LC-ωPBE-D3(BJ)": 68.6, "ωB97M-V in C-PCM": 51.7}, {"member": "Si(OH)₃–OB(OH)₂", "ωB97M-V": 60.4, "PBE0-D3(BJ)": 60.1, "r²SCAN-D4": 53.8, "LC-ωPBE-D3(BJ)": 70.8, "ωB97M-V in C-PCM": 53.8}, {"member": "Si(OH)₃–OB(OH)₃⁻", "ωB97M-V": 56.0, "PBE0-D3(BJ)": 59.2, "r²SCAN-D4": 50.1, "LC-ωPBE-D3(BJ)": 68.1, "ωB97M-V in C-PCM": 43.9}, {"member": "Si(OH)₃–OPO(OH)₂", "ωB97M-V": 15.9, "PBE0-D3(BJ)": 11.7, "r²SCAN-D4": 5.9, "LC-ωPBE-D3(BJ)": 19.8, "ωB97M-V in C-PCM": 11.0}, {"member": "Si(OH)₃–OAs(OH)₂", "ωB97M-V": 58.4, "PBE0-D3(BJ)": 54.4, "r²SCAN-D4": 47.3, "LC-ωPBE-D3(BJ)": 65.0, "ωB97M-V in C-PCM": 42.6}, {"member": "Si(OH)₃–OGe(OH)₃", "ωB97M-V": 53.6, "PBE0-D3(BJ)": 50.3, "r²SCAN-D4": 43.1, "LC-ωPBE-D3(BJ)": 61.5, "ωB97M-V in C-PCM": 51.4}], "agreement": {"margin": 4.0, "all methods": {"on_each_member's_sign": {"agree": 6, "disagree": 0}, "on_each_pair's_order": {"agree": 5, "disagree": 2, "too_close_to_tell": 8}}, "PBE0-D3(BJ) against ωB97M-V": {"on_each_member's_sign": {"agree": 6, "disagree": 0}, "on_each_pair's_order": {"agree": 8, "disagree": 0, "too_close_to_tell": 7}, "mean_difference": -1.67, "mean_absolute_difference_as_percent_of_the_mean_size": 5.4, "mean_absolute_difference_in_changes_between_members_as_percent_of_their_mean_size": 20.8}, "r²SCAN-D4 against ωB97M-V": {"on_each_member's_sign": {"agree": 6, "disagree": 0}, "on_each_pair's_order": {"agree": 8, "disagree": 0, "too_close_to_tell": 7}, "mean_difference": -8.4, "mean_absolute_difference_as_percent_of_the_mean_size": 16.6, "mean_absolute_difference_in_changes_between_members_as_percent_of_their_mean_size": 17.5}, "LC-ωPBE-D3(BJ) against ωB97M-V": {"on_each_member's_sign": {"agree": 6, "disagree": 0}, "on_each_pair's_order": {"agree": 7, "disagree": 0, "too_close_to_tell": 8}, "mean_difference": 8.45, "mean_absolute_difference_as_percent_of_the_mean_size": 16.7, "mean_absolute_difference_in_changes_between_members_as_percent_of_their_mean_size": 22.6}, "ωB97M-V in C-PCM against ωB97M-V": {"on_each_member's_sign": {"agree": 6, "disagree": 0}, "on_each_pair's_order": {"agree": 6, "disagree": 1, "too_close_to_tell": 8}, "mean_difference": -8.12, "mean_absolute_difference_as_percent_of_the_mean_size": 16.1, "mean_absolute_difference_in_changes_between_members_as_percent_of_their_mean_size": 37.5}}}]}